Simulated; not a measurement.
{"material": "R32 Ni₃Se₂(10-11) on R-3m CuFeO₂(01-12)", "family": "metals on semiconductors and insulators", "design": {"substrate": "CuFeO2", "film": "Ni3Se2", "fit": 1}, "method": "One abrupt interface between two stoichiometric slabs in vacuum, at 0 K, with the film strained to the substrate. Indices are on the axes of each space group's standard setting. Each crystal was relaxed beforehand in r²SCAN+rVV10 in VASP. The learned potential PET-MAD ranked its faces and endings, and with D3 chose the arrangement, and but for magnetic metals and some other magnets set the film's thinning and inner displacements and each slab's far face, which DFT holds as they are. r²SCAN+rVV10 in our DFT code (PAW, 480 eV, dipole correction) relaxed up to 6 Å on each side of the interface, and the same atoms of each slab alone, for up to three pairs of endings. The values are those of the pair with the highest work of separation less the cost of its two cuts, which is the potential's less what the bare slabs gain in DFT. Band edges are those of the unstrained bulk crystals in HSE06, plus any spin–orbit shift from r²SCAN in VASP, lined up by the atoms' potentials in each slab's middle, and followed to the interface along any field there.", "check_against_measurements": {"summary": "The barriers were compared with published measurements on 249 pairs, whatever face was measured and with a pair's two barriers related by its measured gap, and were 0.45 eV off for electrons and 0.53 for holes (root mean square), with the largest misses on wide gaps. Their differences between two substrates under one metal beat predicting none, though for electrons only narrowly without the gaps of over 5 eV, but those between two metals on one substrate didn't: they were 0.44 eV off against 0.38, though 70% of those measured at 0.2 eV or more had the right sign. The works were compared with those of 62 pairs, mostly from liquid drops on ceramics or glass and then raised by 28% (the median by which the solid metals' calculated surface energies exceed their liquids' measured surface tensions), and were 0.76 J/m² too high on average, most of all on nitrides, SiC and diamond, and their differences were worse than predicting none (1.04 against 0.54 J/m²). The dipole is unchecked. Where two metals' barriers were calculated to differ by 0.65 eV or more, the measured difference was typically a third of that, so a ranking of metals is the calculation's, and may not hold in real contacts. The 25 electron barriers that were calculated at 0.6 eV or less, with 1.5 eV or more for holes, were 0.5 eV too low on average. About a fifth of the library was added after this comparison: most of its magnets, ordered alloys and semimetals, every crystal of over 24 atoms, and those with Pr, Nd or a noble gas. Eleven electron barriers with those metals, seven of them Cr's, were then 0.77 eV off, or 0.43 without Cr on BN, which was 2.2 eV too low. Three more were stopped unfinished.", "properties": {"electron barrier": {"bar": "missed, with an error in a change of substrate of 0.63 eV, against a bar of 0.40 and 1.31 for predicting no change", "least_change_taken_as_resolved": "0.65 eV"}, "hole barrier": {"bar": "missed, with an error in a change of substrate of 0.80 eV, against a bar of 0.40 and 1.71 for predicting no change", "least_change_taken_as_resolved": "0.8 eV"}}, "failed": {"a barrier's change between two metals on one substrate": "an error of 0.44 eV, against a bar of 0.40 and 0.38 for predicting no change", "work of separation": "an error in a change of 1.04 J/m², against a bar of 0.45 and 0.54 for predicting no change"}}, "known_limit": "Against measurements of liquid metals on crystals with a gap, this method's works of separation did worse than predicting no change. They are those of ideal, clean faces, and can be many times the measured ones, above all on diamond, SiC and nitrides. Our DFT code often warns that a k-mesh, which is shifted off Γ, lacks the crystal's symmetry. For 107 bulk crystals with that warning, the HSE06 gaps were within 0.1 eV of VASP's. Its effect on the slabs is untested.", "warnings": ["HSE06 can miss a magnet's gap by over 1 eV. It makes those of iron(III)'s and chromium(III)'s oxides too wide, and those of manganese(II)'s compounds too narrow.", "Nothing tests how far the two crystals would react in time, or whether this interface could be grown. Other faces, endings or oxygen contents can give very different values."], "substrate": {"formula": "CuFeO2", "space_group": "R-3m", "lattice_lengths_A": [3.002, 3.002, 17.233], "face": "(01-12)", "cells_in_the_ending": 1, "outer_planes_before_relaxing": "O₂, Cu₂Fe₂ at 0.5 Å, O₂ at 1.1 Å, O₂ at 2.5 Å", "on_the_relaxed_bare_face": "each element's outermost atom lies at a depth of 0.0 Å for O, 0.5 Å for Fe and 0.6 Å for Cu", "hse06_gap_eV": 1.72, "r2scan_rvv10_gap_without_spin_orbit_coupling_eV": 0.54, "spin_orbit_coupling_included": false, "bare_ionisation_energy_eV": 5.77, "bare_electron_affinity_eV": 4.05}, "film": {"formula": "Ni3Se2", "space_group": "R32", "lattice_lengths_A": [5.96, 5.96, 7.173], "face": "(10-11)", "cells_in_the_ending": 1, "outer_planes_before_relaxing": "NiSe, Ni at 1.1 Å, NiSe at 2.1 Å", "on_the_relaxed_bare_face": "each element's outermost atom lies at a depth of 0.0 Å for Se and 0.3 Å for Ni", "note": "The lattice lengths are the unstrained crystal's, and the bare levels the strained film's.", "bare_work_function_eV": 4.64}, "fit": "4 cells of Ni₃Se₂(10-11) on 2 of CuFeO₂(01-12), with [1-210] along [2-1-10], in 72.0 Å² and 204 atoms; the film is strained by +1.8% and +0.7% in the plane and −1.1% along its normal", "values": {"electron_barrier_eV": 0.72, "hole_barrier_eV": 1.0, "work_of_separation_J_per_m2": 0.81, "shortest_distance_across_A": 1.98, "interface_dipole_eV": -0.14}, "standard_errors": {}, "definitions": {"electron_barrier_eV": "The substrate's conduction edge less the Fermi level.", "hole_barrier_eV": "The Fermi level less the substrate's valence edge.", "work_of_separation_J_per_m2": "The energy to part the interface into two relaxed slabs, with the film still strained.", "shortest_distance_across_A": "The shortest distance between an atom of the substrate and one of the film.", "interface_dipole_eV": "How far joining raises the film's levels against the substrate's, from where a common vacuum level puts them."}, "search": ["the learned potential PET-MAD, with D3's dispersion, relaxed 32 placings, and has a work of separation of 0.86 J/m² for this one", "CuFeO₂ ends, before relaxing and in one cell of its face, in O₂, Cu₂Fe₂ at 0.5 Å, O₂ at 1.1 Å, O₂ at 2.5 Å", "Ni₃Se₂ ends, before relaxing and in one cell of its face, in NiSe, Ni at 1.1 Å, NiSe at 2.1 Å", "Ni₃Se₂ is chiral, and the search may have laid it in either hand", "the potential has no spin, and was given Ga in place of Fe"], "other_endings": [], "bonding": "shortest distance across 1.98 Å (Ni–O, the film's atom first); contacts within 1.17 times their covalent radii and 0.7 Å of both atoms' shortest: Ni–O 2.8 per nm² at 1.98 Å, Se–Fe 2.8 per nm² at 2.62 Å, Ni–Cu 2.8 per nm² at 2.69 Å, Se–Cu 2.8 per nm² at 2.85–2.86 Å", "magnetism": ["bulk CuFeO₂ is antiferromagnetic, with 4.1 µB on Fe, which came lowest from 4 collinear starts in VASP's r²SCAN before it was relaxed, though another nearly ties with it; longer and non-collinear orders weren't tried, and the real crystal's may differ", "in our DFT code's spheres, which differ from VASP's, its magnetic atoms nearest the interface have 3.7 µB on Fe, against 3.7 µB on Fe at the bare face; inside the slab they have 3.9 µB on Fe", "CuFeO₂'s cells are counted as magnetic ones, and its slab's moments needn't cancel", "CuFeO₂'s edges leave out spin–orbit coupling", "with spins started as in the bulk, the joined cell has 0.3 µB, and its parts 0.0"], "moments_of_the_structures_atoms_bohr_magnetons": [-0.3, 0.3, -0.01, 3.73, 0.01, -3.73, -0.28, 0.28, -0.33, 0.33, 0.01, 3.88, -0.01, -3.88, -0.3, 0.3, -0.3, 0.3, -0.0, 3.86, 0.0, -3.86, -0.29, 0.29, -0.29, 0.29, -0.0, 3.9, 0.0, -3.9, -0.3, 0.3, -0.3, 0.3, -0.0, 3.9, 0.0, -3.9, -0.3, 0.3, -0.3, 0.3, -0.0, 3.9, 0.0, -3.9, -0.3, 0.3, -0.29, 0.29, -0.0, 3.89, 0.0, -3.89, -0.3, 0.3, -0.29, 0.29, -0.01, 3.87, 0.01, -3.87, -0.31, 0.31, -0.26, 0.26, 0.01, 3.7, -0.0, -3.7, -0.22, 0.23, -0.3, 0.3, -0.01, 3.73, 0.01, -3.73, -0.28, 0.28, -0.33, 0.33, 0.01, 3.88, -0.01, -3.88, -0.3, 0.3, -0.3, 0.3, -0.0, 3.86, 0.0, -3.86, -0.29, 0.29, -0.29, 0.29, -0.0, 3.9, 0.0, -3.9, -0.3, 0.3, -0.3, 0.3, -0.0, 3.9, 0.0, -3.9, -0.3, 0.3, -0.3, 0.3, -0.0, 3.9, 0.0, -3.9, -0.3, 0.3, -0.29, 0.29, -0.0, 3.89, 0.0, -3.89, -0.3, 0.3, -0.29, 0.29, -0.01, 3.87, 0.01, -3.87, -0.3, 0.3, -0.26, 0.26, 0.01, 3.67, -0.01, -3.68, -0.28, 0.28, 0.0, 0.31, -0.17, -0.24, 0.01, 0.0, -0.02, 0.04, 0.06, -0.0, 0.01, -0.01, -0.06, -0.34, 0.01, -0.0, -0.25, 0.17, 0.21, -0.01, -0.0, 0.02, -0.04, -0.06, 0.0, 0.0, -0.09, 0.04, 0.01, 0.02, 0.0, 0.3, -0.16, -0.16, 0.01, 0.0, 0.03, 0.03, 0.03, -0.0, -0.01, -0.0, -0.0, 0.51, -0.0, -0.0, -0.31, 0.16, 0.22, -0.01, 0.0, -0.0, -0.03, -0.01, 0.0, -0.0, 0.1, 0.02, -0.02, -0.01], "structure": {"cell_A": [[6.003, 0.0, 0.0], [0.0, 12.0, 0.0], [0.0, 0.0, 48.0]], "symbols": "O O Cu Fe Cu Fe O O O O Cu Fe Cu Fe O O O O Cu Fe Cu Fe O O O O Cu Fe Cu Fe O O O O Cu Fe Cu Fe O O O O Cu Fe Cu Fe O O O O Cu Fe Cu Fe O O O O Cu Fe Cu Fe O O O O Cu Fe Cu Fe O O O O Cu Fe Cu Fe O O O O Cu Fe Cu Fe O O O O Cu Fe Cu Fe O O O O Cu Fe Cu Fe O O O O Cu Fe Cu Fe O O O O Cu Fe Cu Fe O O O O Cu Fe Cu Fe O O O O Cu Fe Cu Fe O O O O Cu Fe Cu Fe O O Se Ni Ni Ni Se Se Ni Ni Ni Se Se Ni Ni Ni Se Se Ni Ni Ni Se Se Ni Ni Ni Se Se Ni Ni Ni Se Se Ni Ni Ni Se Se Ni Ni Ni Se Se Ni Ni Ni Se Se Ni Ni Ni Se Se Ni Ni Ni Se Se Ni Ni Ni Se", "substrate_atoms": 144, "positions_from_the_learned_potential_A": [[1.5, 4.73, 7.43], [1.5, 10.73, 7.43], [1.5, 8.95, 7.99], [3.0, 11.74, 7.99], [1.5, 2.95, 7.99], [3.0, 5.74, 7.99], [1.5, 7.11, 8.36], [1.5, 1.11, 8.36], [3.0, 5.5, 9.9], [3.0, 11.5, 9.9], [3.0, 9.72, 10.4], [1.5, 0.74, 10.33], [3.0, 3.72, 10.4], [1.5, 6.73, 10.33], [3.0, 7.93, 10.86], [3.0, 1.93, 10.86], [1.5, 6.24, 12.25], [1.5, 0.24, 12.25], [1.5, 10.49, 12.78], [3.0, 1.5, 12.78], [1.5, 4.49, 12.78], [3.0, 7.49, 12.78], [1.5, 8.75, 13.31], [1.5, 2.75, 13.31], [3.0, 6.99, 14.74], [3.0, 0.99, 14.74], [3.0, 11.25, 15.27], [1.5, 2.25, 15.27], [3.0, 5.25, 15.27], [1.5, 8.25, 15.27], [3.0, 9.5, 15.79], [3.0, 3.5, 15.79], [1.5, 7.74, 17.23], [1.5, 1.74, 17.23], [1.5, 12.0, 17.76], [3.0, 3.0, 17.76], [1.5, 6.0, 17.76], [3.0, 9.0, 17.76], [1.5, 10.25, 18.28], [1.5, 4.25, 18.28], [3.0, 8.49, 19.72], [3.0, 2.49, 19.72], [3.0, 0.75, 20.25], [1.5, 3.75, 20.25], [3.0, 6.75, 20.25], [1.5, 9.75, 20.25], [3.0, 11.0, 20.77], [3.0, 5.0, 20.77], [1.5, 9.24, 22.21], [1.5, 3.24, 22.21], [1.5, 1.5, 22.73], [3.0, 4.5, 22.73], [1.5, 7.5, 22.73], [3.0, 10.5, 22.73], [1.5, 11.69, 23.23], [1.5, 5.69, 23.23], [3.0, 10.04, 24.66], [3.0, 4.04, 24.66], [2.98, 2.24, 25.08], [1.5, 5.23, 25.17], [2.99, 8.24, 25.08], [1.5, 11.23, 25.17], [2.98, 0.47, 25.59], [2.99, 6.47, 25.59], [1.51, 10.87, 27.15], [1.51, 4.87, 27.15], [1.5, 3.07, 27.68], [5.99, 6.16, 27.56], [1.49, 9.07, 27.68], [5.99, 0.16, 27.56], [1.53, 1.24, 28.13], [1.53, 7.24, 28.13], [4.5, 4.73, 7.43], [4.5, 10.73, 7.43], [4.5, 8.95, 7.99], [6.0, 11.74, 7.99], [4.5, 2.95, 7.99], [6.0, 5.74, 7.99], [4.5, 7.11, 8.36], [4.5, 1.11, 8.36], [0.0, 5.5, 9.9], [0.0, 11.5, 9.9], [0.0, 9.72, 10.4], [4.5, 0.74, 10.33], [0.0, 3.72, 10.4], [4.5, 6.73, 10.33], [0.0, 7.93, 10.86], [0.0, 1.93, 10.86], [4.5, 6.24, 12.25], [4.5, 0.24, 12.25], [4.5, 10.49, 12.78], [6.0, 1.5, 12.78], [4.5, 4.49, 12.78], [6.0, 7.49, 12.78], [4.5, 8.75, 13.31], [4.5, 2.75, 13.31], [6.0, 6.99, 14.74], [6.0, 0.99, 14.74], [6.0, 11.25, 15.27], [4.5, 2.25, 15.27], [6.0, 5.25, 15.27], [4.5, 8.25, 15.27], [6.0, 9.5, 15.79], [6.0, 3.5, 15.79], [4.5, 7.74, 17.23], [4.5, 1.74, 17.23], [4.5, 12.0, 17.76], [6.0, 3.0, 17.76], [4.5, 6.0, 17.76], [6.0, 9.0, 17.76], [4.5, 10.25, 18.28], [4.5, 4.25, 18.28], [6.0, 8.49, 19.72], [6.0, 2.49, 19.72], [6.0, 0.75, 20.25], [4.5, 3.75, 20.25], [6.0, 6.75, 20.25], [4.5, 9.75, 20.25], [6.0, 11.0, 20.77], [6.0, 5.0, 20.77], [4.5, 9.24, 22.21], [4.5, 3.24, 22.21], [4.5, 1.5, 22.73], [6.0, 4.5, 22.73], [4.5, 7.5, 22.73], [6.0, 10.5, 22.73], [4.51, 11.7, 23.23], [4.51, 5.7, 23.23], [6.0, 10.03, 24.66], [6.0, 4.03, 24.66], [0.02, 2.24, 25.12], [4.51, 5.25, 25.16], [0.02, 8.24, 25.12], [4.51, 11.25, 25.16], [0.02, 0.46, 25.62], [0.02, 6.46, 25.62], [4.49, 10.87, 27.13], [4.49, 4.87, 27.13], [4.53, 3.09, 27.62], [3.02, 6.2, 27.5], [4.53, 9.09, 27.62], [3.02, 0.19, 27.5], [4.5, 1.3, 27.9], [4.5, 7.3, 27.9], [2.8, 0.17, 40.57], [1.92, 8.32, 40.27], [1.31, 10.63, 39.45], [5.15, 9.78, 38.36], [2.86, 9.14, 38.35], [2.88, 11.98, 36.33], [2.13, 8.27, 36.31], [1.35, 10.52, 35.28], [5.13, 9.76, 34.26], [2.89, 9.07, 34.23], [2.83, 0.01, 32.14], [2.16, 8.29, 32.19], [1.39, 10.47, 31.11], [2.0, 0.87, 30.06], [2.94, 9.05, 30.1], [5.8, 9.17, 40.57], [4.92, 5.32, 40.27], [4.31, 7.63, 39.45], [2.15, 6.78, 38.36], [5.86, 6.14, 38.35], [5.88, 8.98, 36.33], [5.13, 5.27, 36.31], [4.36, 7.52, 35.28], [2.12, 6.78, 34.25], [5.88, 6.05, 34.23], [5.91, 8.92, 32.21], [5.1, 5.2, 32.23], [4.37, 7.45, 31.12], [5.12, 9.67, 30.17], [5.84, 5.87, 30.13], [2.8, 6.17, 40.57], [1.92, 2.32, 40.27], [1.31, 4.63, 39.45], [5.15, 3.78, 38.36], [2.86, 3.14, 38.35], [2.88, 5.98, 36.33], [2.13, 2.27, 36.31], [1.35, 4.52, 35.28], [5.13, 3.76, 34.26], [2.89, 3.07, 34.23], [2.83, 6.01, 32.14], [2.15, 2.28, 32.19], [1.39, 4.47, 31.11], [2.0, 6.88, 30.06], [2.94, 3.05, 30.1], [5.8, 3.17, 40.57], [4.92, 11.32, 40.27], [4.31, 1.63, 39.45], [2.15, 0.78, 38.36], [5.86, 0.14, 38.35], [5.88, 2.98, 36.33], [5.13, 11.27, 36.31], [4.36, 1.52, 35.28], [2.12, 0.78, 34.25], [5.88, 0.05, 34.23], [5.91, 2.92, 32.22], [5.1, 11.2, 32.23], [4.37, 1.45, 31.12], [5.12, 3.67, 30.17], [5.85, 11.87, 30.13]], "relaxed_positions_A": [[1.5, 4.73, 7.43], [1.5, 10.73, 7.43], [1.5, 8.95, 7.99], [3.0, 11.74, 7.99], [1.5, 2.95, 7.99], [3.0, 5.74, 7.99], [1.5, 7.11, 8.36], [1.5, 1.11, 8.36], [3.0, 5.5, 9.9], [3.0, 11.5, 9.9], [3.0, 9.72, 10.4], [1.5, 0.74, 10.33], [3.0, 3.72, 10.4], [1.5, 6.73, 10.33], [3.0, 7.93, 10.86], [3.0, 1.93, 10.86], [1.5, 6.24, 12.25], [1.5, 0.24, 12.25], [1.5, 10.49, 12.78], [3.0, 1.5, 12.78], [1.5, 4.49, 12.78], [3.0, 7.49, 12.78], [1.5, 8.75, 13.31], [1.5, 2.75, 13.31], [3.0, 6.99, 14.74], [3.0, 0.99, 14.74], [3.0, 11.25, 15.27], [1.5, 2.25, 15.27], [3.0, 5.25, 15.27], [1.5, 8.25, 15.27], [3.0, 9.5, 15.79], [3.0, 3.5, 15.79], [1.5, 7.74, 17.23], [1.5, 1.74, 17.23], [1.5, 12.0, 17.76], [3.0, 3.0, 17.76], [1.5, 6.0, 17.76], [3.0, 9.0, 17.76], [1.5, 10.25, 18.28], [1.5, 4.25, 18.28], [3.0, 8.49, 19.72], [3.0, 2.49, 19.72], [3.0, 0.75, 20.25], [1.5, 3.75, 20.25], [3.0, 6.75, 20.25], [1.5, 9.75, 20.25], [3.0, 11.0, 20.77], [3.0, 5.0, 20.77], [1.5, 9.24, 22.21], [1.5, 3.24, 22.21], [1.5, 1.5, 22.73], [3.0, 4.5, 22.73], [1.5, 7.5, 22.73], [3.0, 10.5, 22.73], [1.5, 11.75, 23.24], [1.5, 5.75, 23.24], [3.01, 9.99, 24.69], [3.01, 3.99, 24.69], [2.99, 2.24, 25.12], [1.51, 5.21, 25.22], [2.99, 8.24, 25.12], [1.51, 11.21, 25.22], [2.99, 0.51, 25.64], [2.99, 6.51, 25.64], [1.51, 10.83, 27.21], [1.51, 4.83, 27.21], [1.47, 3.06, 27.69], [6.0, 6.18, 27.58], [1.47, 9.07, 27.69], [6.0, 0.18, 27.58], [1.53, 1.28, 28.19], [1.52, 7.29, 28.19], [4.5, 4.73, 7.43], [4.5, 10.73, 7.43], [4.5, 8.95, 7.99], [6.0, 11.74, 7.99], [4.5, 2.95, 7.99], [6.0, 5.74, 7.99], [4.5, 7.11, 8.36], [4.5, 1.11, 8.36], [0.0, 5.5, 9.9], [0.0, 11.5, 9.9], [0.0, 9.72, 10.4], [4.5, 0.74, 10.33], [0.0, 3.72, 10.4], [4.5, 6.73, 10.33], [0.0, 7.93, 10.86], [0.0, 1.93, 10.86], [4.5, 6.24, 12.25], [4.5, 0.24, 12.25], [4.5, 10.49, 12.78], [6.0, 1.5, 12.78], [4.5, 4.49, 12.78], [6.0, 7.49, 12.78], [4.5, 8.75, 13.31], [4.5, 2.75, 13.31], [6.0, 6.99, 14.74], [6.0, 0.99, 14.74], [6.0, 11.25, 15.27], [4.5, 2.25, 15.27], [6.0, 5.25, 15.27], [4.5, 8.25, 15.27], [6.0, 9.5, 15.79], [6.0, 3.5, 15.79], [4.5, 7.74, 17.23], [4.5, 1.74, 17.23], [4.5, 12.0, 17.76], [6.0, 3.0, 17.76], [4.5, 6.0, 17.76], [6.0, 9.0, 17.76], [4.5, 10.25, 18.28], [4.5, 4.25, 18.28], [6.0, 8.49, 19.72], [6.0, 2.49, 19.72], [6.0, 0.75, 20.25], [4.5, 3.75, 20.25], [6.0, 6.75, 20.25], [4.5, 9.75, 20.25], [6.0, 11.0, 20.77], [6.0, 5.0, 20.77], [4.5, 9.24, 22.21], [4.5, 3.24, 22.21], [4.5, 1.5, 22.73], [6.0, 4.5, 22.73], [4.5, 7.5, 22.73], [6.0, 10.5, 22.73], [4.5, 11.75, 23.24], [4.5, 5.75, 23.24], [6.0, 9.99, 24.69], [6.0, 4.0, 24.69], [0.02, 2.25, 25.14], [4.5, 5.25, 25.19], [0.02, 8.25, 25.14], [4.51, 11.25, 25.19], [0.02, 0.51, 25.64], [0.02, 6.51, 25.64], [4.5, 10.85, 27.2], [4.5, 4.85, 27.2], [4.58, 3.1, 27.64], [3.03, 6.17, 27.6], [4.59, 9.1, 27.64], [3.03, 0.17, 27.59], [4.51, 1.34, 27.95], [4.51, 7.34, 27.95], [2.79, 0.19, 40.6], [1.91, 8.34, 40.29], [1.31, 10.65, 39.47], [5.14, 9.8, 38.39], [2.85, 9.16, 38.37], [2.88, 12.0, 36.35], [2.12, 8.29, 36.34], [1.35, 10.54, 35.31], [5.13, 9.77, 34.29], [2.88, 9.08, 34.26], [2.83, -0.0, 32.17], [2.15, 8.27, 32.2], [1.37, 10.47, 31.15], [1.99, 0.88, 30.07], [2.93, 9.08, 30.14], [5.79, 9.19, 40.6], [4.91, 5.34, 40.29], [4.31, 7.65, 39.47], [2.14, 6.8, 38.39], [5.86, 6.16, 38.37], [5.88, 9.0, 36.35], [5.12, 5.29, 36.34], [4.35, 7.54, 35.31], [2.12, 6.8, 34.27], [5.87, 6.06, 34.26], [5.9, 8.91, 32.24], [5.09, 5.2, 32.26], [4.36, 7.45, 31.15], [5.13, 9.66, 30.22], [5.82, 5.86, 30.18], [2.79, 6.19, 40.6], [1.91, 2.34, 40.29], [1.31, 4.65, 39.47], [5.14, 3.8, 38.39], [2.85, 3.16, 38.37], [2.88, 6.0, 36.35], [2.12, 2.29, 36.34], [1.35, 4.54, 35.31], [5.13, 3.77, 34.29], [2.88, 3.08, 34.26], [2.83, 6.0, 32.18], [2.15, 2.27, 32.2], [1.37, 4.47, 31.15], [1.99, 6.88, 30.06], [2.93, 3.08, 30.14], [5.79, 3.19, 40.6], [4.91, 11.34, 40.29], [4.31, 1.65, 39.47], [2.14, 0.8, 38.39], [5.86, 0.16, 38.37], [5.88, 3.0, 36.35], [5.12, 11.29, 36.34], [4.35, 1.54, 35.31], [2.12, 0.8, 34.27], [5.87, 0.06, 34.26], [5.9, 2.91, 32.25], [5.08, 11.2, 32.26], [4.36, 1.45, 31.15], [5.12, 3.66, 30.22], [5.82, 11.87, 30.18]], "largest_force_eV_per_A": 0.051}, "run_times": ["structure search with the learned potential PET-MAD and D3 (204 atoms): 347 s on 16 vCPUs (AMD EPYC).", "r²SCAN+rVV10 potentials and edges of a bulk crystal in our DFT code (8 atoms): 10 s on 16 vCPUs (Intel Xeon).", "HSE06 band edges of a bulk crystal in our DFT code (8 atoms): 15 s on 16 vCPUs (AMD EPYC).", "r²SCAN+rVV10 relaxation of a slab in our DFT code (204 atoms): 5,724 s on 60 vCPUs (Intel Xeon).", "r²SCAN+rVV10 single point of a slab in our DFT code (204 atoms): 1,956 s on 60 vCPUs (Intel Xeon).", "r²SCAN+rVV10 relaxation of a slab in our DFT code, 2 runs (60 to 144 atoms): 92 to 804 s each on 16 vCPUs (AMD EPYC, Intel Xeon).", "r²SCAN+rVV10 single point of a slab in our DFT code, 2 runs (60 to 144 atoms): 36 to 315 s each on 16 vCPUs (AMD EPYC)."]}